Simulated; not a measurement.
{"solid": "TiB", "about": "A crystal that was tested as a rival to conductors in their atomic layer deposition. It may be unstable, or no solid at these temperatures. It was relaxed from a database's structure, with no shaking. No other forms were searched, so this needn't be the lowest or the usual one.", "method": "Plane-wave PAW DFT, with no Hubbard U or spin–orbit coupling. rev-vdW-DF2 made the structures, and the other functionals are single points on those. Each energy had a search for lower electronic states, and is extrapolated to no smearing. optB88-vdW is close kin to rev-vdW-DF2, so their agreement shows little, and RPBE has no dispersion, which leaves layered and molecular crystals strained or unbound. Every functional's thermal terms come from rev-vdW-DF2's harmonic phonons (by phonopy), at a fixed volume, with no electronic, magnetic or configurational entropy. Melting, sublimation and other changes of phase are ignored.", "lab_check": "This sort of solid hasn't been checked against measurements here.", "formation_in_eV_an_atom": {"from": "solid Ti and α-boron", "static_energy": {"rev-vdW-DF2": -0.856, "r²SCAN+rVV10": -0.918, "optB88-vdW": -0.83, "RPBE": -0.825}, "agreement_on_that": "The methods agree on the sign, and range over 0.09 eV an atom, or 11% of their mean.", "enthalpy_at_298_K": {"rev-vdW-DF2": -0.864, "r²SCAN+rVV10": -0.925, "optB88-vdW": -0.838, "RPBE": -0.833}, "free_energy_at_200_°C": {"rev-vdW-DF2": -0.844, "r²SCAN+rVV10": -0.905, "optB88-vdW": -0.817, "RPBE": -0.813}, "free_energy_at_300_°C": {"rev-vdW-DF2": -0.84, "r²SCAN+rVV10": -0.901, "optB88-vdW": -0.813, "RPBE": -0.809}, "free_energy_at_400_°C": {"rev-vdW-DF2": -0.836, "r²SCAN+rVV10": -0.897, "optB88-vdW": -0.81, "RPBE": -0.805}}, "in_rev-vdW-DF2": {"space_group": "Pnma (62)", "volume_in_Å³_an_atom": 10.54, "shortest_distances_in_Å": {"B–B": 1.809, "B–Ti": 2.346, "Ti–Ti": 2.864}, "structure": {"cell": {"a_Å": 6.093, "b_Å": 3.044, "c_Å": 4.548, "alpha": 90.0, "beta": 90.0, "gamma": 90.0}, "fractional_positions": "Ti 0.6772 0.2500 0.3784; Ti 0.3228 0.7500 0.6216; Ti 0.8228 0.7500 0.8784; Ti 0.1772 0.2500 0.1216; B 0.5303 0.2500 0.9004; B 0.4697 0.7500 0.0996; B 0.9697 0.7500 0.4004; B 0.0303 0.2500 0.5996"}, "phonons": {"atoms_in_the_supercell": 48, "highest_in_cm⁻¹_with_no_LO–TO_splitting": 766, "zero_point_energy_in_eV_an_atom": 0.078, "entropy_at_298_K_in_J/K_a_mole_of_formula_units": 27.6}}, "run_times": ["rev-vdW-DF2 relaxation of a crystal (8 atoms): 12 s on 16 vCPUs (AMD EPYC).", "rev-vdW-DF2 single point, with a search for lower electronic states (8 atoms): 15 s on 16 vCPUs (AMD EPYC).", "r²SCAN+rVV10 single point, with a search for lower electronic states (8 atoms): 23 s on 16 vCPUs (AMD EPYC).", "optB88-vdW single point, with a search for lower electronic states (8 atoms): 14 s on 16 vCPUs (AMD EPYC).", "RPBE single point, with a search for lower electronic states (8 atoms): 12 s on 16 vCPUs (AMD EPYC).", "rev-vdW-DF2 forces for phonopy's finite displacements, in the DFT code (48 atoms): 141 s on 16 vCPUs (AMD EPYC)."]}